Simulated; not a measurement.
{"property": "nucleation of a metal on a surface: a small cluster, flat against heaped", "metal": "Al", "atoms": 4, "substrate": "hydroxylated α-Al₂O₃(0001), with 15.3 bridging OH per nm²", "series": ["Al clusters on hydroxylated α-Al₂O₃(0001), with 15.3 bridging OH per nm², by the number of atoms", "Clusters of 4 atoms on hydroxylated α-Al₂O₃(0001), with 15.3 bridging OH per nm², by the metal", "Clusters of 4 Al atoms, by the substrate"], "slab": "The slab was cut from the bulk crystal, with 4 Al–O₃–Al layers, of which the lowest is held. Each outer Al was replaced by three H. Its back is bare and relaxed. Its cell has 154 atoms.", "method": "Plane-wave PAW DFT, with a dipole correction, a 2×2 k-mesh and 0.03 eV of Gaussian smearing, from which the energies are extrapolated to none. r²SCAN+rVV10 (cutoff 570 eV) chose the structures. PBEsol (510 eV) and rev-vdW-DF2 (510 eV) relaxed those again wherever they give a value, with no wider search. All are on r²SCAN+rVV10's lattice. HSE06+D3(BJ) (510 eV) gives single points on r²SCAN+rVV10's structures. In the DFT code each final energy had a search for lower electronic states with collinear spins, which doesn't try every magnetic order. There is no spin–orbit, zero-point or thermal term, and no vibrations were calculated. The free atom is in each method's lowest state, which needn't be the real atom's.", "search": "The learned potentials PET-MAD-S v1.6.0 and PET-OMat-S v1.0.0 (with D3) and a third one relaxed 490 random, grown and altered starts, and any that split or came within 4.3 Å of its periodic image was dropped. r²SCAN+rVV10 at 450 eV on a 1×1 k-mesh shifted off Γ began to relax 21 of their low structures, and went on with 8, of which 3 had the full settings. A potential also chose some of the relaxations' steps, but every structure here ends on DFT's own forces (at most 0.06 eV/Å, or 0.08 in the other relaxed methods). In PBEsol the lone adatom is a lower one, at another site or spin than the one that is printed, from a separate search for its diffusion in the same cell. The clusters had no such search, so that is left out of the agreement on the binding's sign.", "definitions": "A cluster is heaped if an atom sits on top of others, or stands over 1.2 Å above one and clearly further from the slab, so an upright one counts. Any other is called flat, and can be tilted, puckered or even three-dimensional. Either may be a saddle. One under which a bond of the slab has parted counts apart, as reacted. Reactions, alloying and defects weren't searched for. But for their difference, the energies are of the lower of flat and heaped, and a positive binding is a gain.", "known_errors": "This method missed our own marks against measurements. In r²SCAN+rVV10, dimers' binding on metals had a median error of 47% (0.09 eV; always guessing the measured median gives 34%), too strong in 6 of 14, with the right sign in 10 of 11 changes over 0.1 eV. Lone atoms' binding, nearly all on metals, had a median error of 26% (0.53 eV; always guessing the measured median gives 15%), too strong in 21 of 26, with the right sign in 48 of 62 changes over 0.1 eV. Whether the flat cluster of six is the lower gave the observed wetting in 50 of 59 pairs, and wrongly said 'wets' in 9 and 'does not wet' in 0, while guessing that metals alone are wetted gets 50. No nitride, silica or passivated face was among these. A search of twice the effort from another seed, on 25 random pairs of this sort, ended over 0.1 eV lower for 8 of 129 structures and as much higher for 1 (by at most 1.2 eV, or 11% of that one's binding against free atoms). It found 6 forms that the first hadn't, and missed 3. With a denser mesh (and a metal one layer thicker) or a wider sheet, the binding per atom of 12 clusters of four against free atoms moved by at most 0.09 eV (2%). Heaped less flat moved by at most 0.11 eV (10% of its mean size), but for one case whose new search missed the lowest heap, by 2.0 eV.", "doubts": ["Some of these results are doubtful; see the notes after them."], "note": "Its flat form's atoms differ in height by 1.2 Å, so that form isn't a level layer.", "energies_eV": {"heaped less flat, for the whole cluster (positive if flat is lower)": {"r²SCAN+rVV10": -0.97, "HSE06+D3(BJ)": -0.91}, "binding per atom, against lone adatoms": {"r²SCAN+rVV10": 0.99, "PBEsol": 0.95, "rev-vdW-DF2": 0.84, "HSE06+D3(BJ)": 0.83}, "binding of the last atom, against a lone adatom": {"r²SCAN+rVV10": 1.33, "PBEsol": 1.27, "rev-vdW-DF2": 1.14}, "energy per atom over the bulk metal": {"r²SCAN+rVV10": 1.43, "PBEsol": 1.47, "rev-vdW-DF2": 1.28}, "binding per atom, against free atoms": {"r²SCAN+rVV10": 2.3, "PBEsol": 2.34, "rev-vdW-DF2": 2.07, "HSE06+D3(BJ)": 2.27}, "binding against two clusters, of 2 and 2 atoms": {"r²SCAN+rVV10": 2.76, "PBEsol": 2.8, "rev-vdW-DF2": 2.44, "HSE06+D3(BJ)": 2.5}}, "agreement_on_the_sign": {"heaped less flat, for the whole cluster (positive if flat is lower)": "all 2 methods agree", "binding per atom, against lone adatoms": "all 3 methods agree"}, "changes_of_form": ["In PBEsol the flat cluster became heaped.", "In rev-vdW-DF2 the flat cluster became heaped."], "structures_in_r²SCAN+rVV10": {"surface_cell_ang": [[12.58, 0.0], [-6.29, 10.89]], "flat": {"shape": "planar", "raised_atoms": 0, "distances_between_neighbours_ang": [2.59, 2.65, 2.66, 2.67, 3.04], "each_atom's_nearest_in_the_slab_ang": ["O 2.13", "H 2.47", "O 2.25, H 2.51", "O 2.10"], "heights_over_the_clean_slab's_highest_atom_but_H_ang": [2.16, 3.29, 2.28, 2.12], "largest_move_of_a_slab_atom_but_H_ang": 0.16, "bader_charge_e": 0.45, "atoms'_Hirshfeld_moments_muB": [-0.1, 0.2, 0.3, -0.4], "moment_of_the_cell_muB": 0.0, "highest_filled_and_lowest_empty_level_on_the_mesh_from_the_vacuum_eV": [-4.33, -3.26], "binding_within_the_cluster_lifted_off_and_frozen_eV": 6.39, "binding_of_that_frozen_cluster_to_the_slab_eV": 1.86, "distance_to_its_periodic_image_ang": 8.8, "atoms_from_its_middle_ang": ["Al 1.66 1.25 -0.30", "Al 0.84 -1.01 0.82", "Al -1.58 -1.41 -0.18", "Al -0.93 1.17 -0.34"], "nearest_slab_atoms_ang": ["O -0.70 1.08 -2.43", "O 1.89 1.43 -2.41", "O -1.68 -1.72 -2.41", "H -0.29 0.20 -2.50", "H 1.16 -1.28 -1.62", "H -0.79 -1.35 -2.56", "H 2.64 2.06 -2.48", "H -3.11 0.19 -1.58", "H 0.34 3.21 -1.61", "H -4.16 -1.84 -1.59", "H 3.87 -0.41 -1.59", "H 0.34 -3.46 -1.60", "O -2.63 2.98 -2.49", "Al -2.26 1.46 -3.40", "O 1.01 -1.14 -2.57", "O 0.20 3.46 -2.54", "H -1.89 3.61 -2.45", "O -3.36 0.33 -2.52"]}, "heaped": {"shape": "three-dimensional", "raised_atoms": 3, "distances_between_neighbours_ang": [2.49, 2.6, 2.62, 2.72, 2.75, 2.94], "each_atom's_nearest_in_the_slab_ang": ["O 1.94, O 1.94, O 1.97", "H 2.77, H 3.16", "H 2.57, H 2.80", "O 3.86"], "heights_over_the_clean_slab's_highest_atom_but_H_ang": [1.29, 3.13, 2.94, 3.73], "largest_move_of_a_slab_atom_but_H_ang": 0.24, "bader_charge_e": 0.41, "atoms'_Hirshfeld_moments_muB": [0.0, -0.1, 0.2, -0.1], "moment_of_the_cell_muB": 0.0, "highest_filled_and_lowest_empty_level_on_the_mesh_from_the_vacuum_eV": [-3.87, -2.92], "binding_within_the_cluster_lifted_off_and_frozen_eV": 6.18, "binding_of_that_frozen_cluster_to_the_slab_eV": 3.04, "distance_to_its_periodic_image_ang": 9.9, "atoms_from_its_middle_ang": ["Al 0.52 0.64 -1.48", "Al -1.51 0.55 0.36", "Al -0.04 -1.72 0.17", "Al 1.02 0.54 0.96"], "nearest_slab_atoms_ang": ["O -0.52 -0.23 -2.88", "O 1.91 0.24 -2.79", "O 0.28 2.09 -2.78", "H -0.41 -1.21 -2.86", "H -0.64 2.45 -2.75", "H 2.69 0.83 -2.75", "H 1.25 -2.57 -1.89", "Al 0.55 0.71 -4.25", "H -2.62 1.74 -1.88", "H -1.62 -2.82 -1.86", "H -3.12 -1.02 -1.87", "O 1.20 -2.43 -2.86"]}}, "states_in_HSE06+D3(BJ)": {"flat": {"moment_of_the_cell_muB": 0.0, "highest_filled_and_lowest_empty_level_on_the_mesh_from_the_vacuum_eV": [-4.49, -3.12]}, "heaped": {"moment_of_the_cell_muB": -2.0, "highest_filled_and_lowest_empty_level_on_the_mesh_from_the_vacuum_eV": [-3.86, -2.85]}, "clean slab": {"band_edges_from_the_vacuum_on_a_3x3_mesh_through_Gamma_eV": [-6.32, -0.63]}, "D3's_part_of_heaped_less_flat_which_can_jump_with_coordination_eV": 0.14}, "lone_adatom": {"binding_against_the_free_atom_eV": {"r²SCAN+rVV10": 1.32, "PBEsol": 1.38, "rev-vdW-DF2": 1.23, "HSE06+D3(BJ)": 1.44}, "in_r²SCAN+rVV10": {"each_atom's_nearest_in_the_slab_ang": ["O 1.96"], "heights_over_the_clean_slab's_highest_atom_but_H_ang": [1.98], "largest_move_of_a_slab_atom_but_H_ang": 0.11, "bader_charge_e": 0.26, "atoms'_Hirshfeld_moments_muB": [0.6], "moment_of_the_cell_muB": 1.0, "highest_filled_and_lowest_empty_level_on_the_mesh_from_the_vacuum_eV": [-3.02, -2.02]}}, "free_atom's_unpaired_electrons": {"r²SCAN+rVV10": 1.0, "PBEsol": 1.0, "rev-vdW-DF2": 1.0, "HSE06+D3(BJ)": 1.0}, "bulk_metal_cohesive_energy_eV": {"r²SCAN+rVV10": 3.74, "PBEsol": 3.81, "rev-vdW-DF2": 3.35}, "clean_slab_in_r²SCAN+rVV10": {"band_edges_from_the_vacuum_on_a_3x3_mesh_through_Gamma_eV": [-5.57, -0.57]}, "other_runs": "Those of the lone adatom, the clean slab and the other references are in this pair's record of two atoms, and each smaller cluster's in its own.", "notes_on_the_results": {"doubts": ["Under the heaped cluster of 3, a slab atom over 4.5 Å away moved by 1.5 Å, so its energy may include a change of the surface itself.", "Under the heaped cluster, a slab atom over 4.5 Å away moved by 1.4 Å, so its energy may include a change of the surface itself.", "The lone adatom is only metastable. A separate search found one that stretches or opens a bond of the surface, and is more strongly bound by 2.10 eV in r²SCAN+rVV10 (61% of its binding), 1.74 eV in PBEsol (56% of its binding) and 1.82 eV in rev-vdW-DF2 (60% of its binding).", "With 3 Al a reacted structure lies lower in r²SCAN+rVV10, so the intact ones that the energies use are only metastable."]}, "run_times": ["relaxations with a learned potential, and not DFT, 5 runs (158 atoms): 2 to 23 s each on one shared H100.", "search for a cluster's structures on the learned potential PET-MAD-S v1.6.0 (158 atoms): 943 s on 8 vCPUs (Intel Xeon).", "search for a cluster's structures on the learned potential PET-OMat-S v1.0.0 (158 atoms): 1,402 s on 8 vCPUs (Intel Xeon).", "r²SCAN+rVV10 points of a first look at a cluster, in the DFT code, 11 runs (158 atoms): 130 to 558 s each on 8 vCPUs (AMD EPYC, AMD EPYC 9755, Intel Xeon).", "r²SCAN+rVV10 points of a first look at a cluster (first steps chosen on PET-MAD-S v1.6.0, corrected to them), in the DFT code, 4 runs (158 atoms): 221 to 521 s each on 8 vCPUs (AMD EPYC, Intel Xeon).", "r²SCAN+rVV10 points of a first look at a cluster (first steps chosen on PET-OMat-S v1.0.0, corrected to them), in the DFT code, 6 runs (158 atoms): 156 to 559 s each on 8 vCPUs (AMD EPYC).", "r²SCAN+rVV10 points that relax a cluster, in the DFT code, 2 runs (158 atoms): 886 to 1,587 s each on 8 vCPUs (Intel Xeon).", "r²SCAN+rVV10 points that relax a cluster (first steps chosen on PET-OMat-S v1.0.0, corrected to them), in the DFT code, 5 runs (158 atoms): 349 to 1,269 s each on 8 vCPUs (AMD EPYC, Intel Xeon).", "r²SCAN+rVV10 points that relax a cluster (first steps chosen on PET-MAD-S v1.6.0, corrected to them), in the DFT code (158 atoms): 1,170 s on 8 vCPUs (Intel Xeon).", "r²SCAN+rVV10 points that relax a cluster, with the search for lower states, in the DFT code (158 atoms): 1,376 s on 16 vCPUs (Intel Xeon 6975P-C).", "r²SCAN+rVV10 points that relax a cluster, with the search for lower states (first steps chosen on PET-MAD-S v1.6.0, corrected to them), in the DFT code (158 atoms): 570 s on 16 vCPUs (AMD EPYC).", "r²SCAN+rVV10 points that relax a cluster, with the search for lower states (first steps chosen on PET-OMat-S v1.0.0, corrected to them), in the DFT code (158 atoms): 950 s on 16 vCPUs (AMD EPYC 9R45).", "PBEsol points that relax a cluster, with the search for lower states, in the DFT code (158 atoms): 354 s on 16 vCPUs (AMD EPYC).", "rev-vdW-DF2 points that relax a cluster, with the search for lower states, in the DFT code (158 atoms): 1,806 s on 16 vCPUs (Intel Xeon).", "HSE06+D3(BJ) single point of a cluster on its slab, with the search for lower states, in the DFT code, 2 runs (158 atoms): 1,866 to 5,765 s each on 32 vCPUs (AMD EPYC, AMD EPYC 9755).", "r²SCAN+rVV10 single points of a cluster lifted off its slab, with the search for lower states, in the DFT code, 2 runs (4 atoms): 219 to 467 s each on 8 vCPUs (AMD EPYC 9755).", "PBEsol points that relax a cluster, with the search for lower states (first steps chosen on PET-MAD-S v1.6.0, corrected to them), in the DFT code (158 atoms): 257 s on 16 vCPUs (AMD EPYC).", "rev-vdW-DF2 points that relax a cluster, with the search for lower states (first steps chosen on PET-MAD-S v1.6.0, corrected to them), in the DFT code (158 atoms): 585 s on 16 vCPUs (Intel Xeon 6975P-C)."]}